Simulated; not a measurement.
{"material": "F-43m NbFeSb(110) on P2/c MgWO₄(110)", "family": "junctions of semiconductors and insulators", "design": {"substrate": "MgWO4", "film": "NbFeSb", "fit": 1}, "method": "One abrupt interface between two stoichiometric slabs in vacuum, at 0 K, with the film strained to the substrate. Indices are on the axes of each space group's standard setting. Each crystal was relaxed beforehand in r²SCAN+rVV10 in VASP. The learned potential PET-MAD ranked its faces and endings, and with D3 chose the arrangement, and but for magnetic metals and some other magnets set the film's thinning and inner displacements and each slab's far face, which DFT holds as they are. r²SCAN+rVV10 in our DFT code (PAW, 480 eV, dipole correction) relaxed up to 6 Å on each side of the interface, and the same atoms of each slab alone, for up to three pairs of endings. The values are those of the pair with the highest work of separation less the cost of its two cuts, which is the potential's less what the bare slabs gain in DFT. Band edges are those of the unstrained bulk crystals in HSE06, plus any spin–orbit shift from r²SCAN in VASP, lined up by the atoms' potentials in each slab's middle, and followed to the interface along any field there.", "check_against_measurements": {"summary": "The valence offsets were compared with published measurements on 103 pairs, whatever face was measured, and the conduction offsets on 40, many of them derived from measured gaps. They were 0.91 and 0.93 eV off (root mean square). Half of the valence offsets were within 0.38 eV, but 19 missed by over 1 eV, and the worst by 3.9 eV. Sorted afterwards, those with a face that is said to be made neutral by a partly filled plane, or with a warning of a field, did no better than predicting no change, and those with a gap of over 6 eV were about 1.2 eV off. The work and the dipole are unchecked. About a fifth of the library was added after this comparison: most of its magnets, ordered alloys and semimetals, every crystal of over 24 atoms, and those with Pr, Nd or a noble gas.", "properties": {"valence offset": {"bar": "missed, with a mean error in a change of 0.92 eV, against a bar of 0.35 and 1.76 for predicting no change", "least_change_taken_as_resolved": "0.95 eV"}, "conduction offset": {"bar": "missed, with a mean error in a change of 0.70 eV, against a bar of 0.35 and 1.42 for predicting no change", "least_change_taken_as_resolved": "0.95 eV"}}}, "known_limit": "Our DFT code often warns that a k-mesh, which is shifted off Γ, lacks the crystal's symmetry. For 107 bulk crystals with that warning, the HSE06 gaps were within 0.1 eV of VASP's. Its effect on the slabs is untested.", "warnings": ["Nothing tests how far the two crystals would react in time, or whether this interface could be grown. Other faces, endings or oxygen contents can give very different values."], "caution": "Some of these results are doubtful; see the notes after them.", "substrate": {"formula": "MgWO4", "space_group": "P2/c", "lattice_lengths_A": [4.658, 5.651, 4.908], "face": "(110)", "cells_in_the_ending": 1, "outer_planes_before_relaxing": "MgWO₂, O₂ at 0.8 Å, O₂ at 2.0 Å, MgWO₂ at 2.7 Å", "on_the_relaxed_bare_face": "each element's outermost atom lies at a depth of 0.0 Å for O, 0.7 Å for Mg and 0.8 Å for W", "hse06_gap_eV": 4.81, "r2scan_rvv10_gap_without_spin_orbit_coupling_eV": 3.78, "spin_orbit_coupling_included": true, "bare_ionisation_energy_eV": 8.39, "bare_electron_affinity_eV": 3.57}, "film": {"formula": "NbFeSb", "space_group": "F-43m", "lattice_lengths_A": [5.91, 5.91, 5.91], "face": "(110)", "cells_in_the_ending": 1, "outer_planes_before_relaxing": "NbFeSb, NbFeSb at 2.1 Å", "on_the_relaxed_bare_face": "each element's outermost atom lies at a depth of 0.0 Å for Sb, 0.3 Å for Nb and 0.4 Å for Fe", "note": "The lattice lengths are the unstrained crystal's, and the bare levels the strained film's.", "hse06_gap_eV": 1.26, "r2scan_rvv10_gap_without_spin_orbit_coupling_eV": 0.75, "spin_orbit_coupling_included": true, "bare_ionisation_energy_eV": 4.7, "bare_electron_affinity_eV": 3.45}, "fit": "3 cells of NbFeSb(110) on 2 of MgWO₄(110), with [1-1-2] along [1-10], in 71.9 Å² and 243 atoms; the film is strained by +1.2% and −4.1% in the plane and +1.5% along its normal", "values": {"valence_offset_eV": 3.69, "conduction_offset_eV": 0.13, "work_of_separation_J_per_m2": 1.16, "shortest_distance_across_A": 2.04, "interface_dipole_eV": 0.01, "alignment": "between types I and II, as the two conduction edges are nearly level"}, "standard_errors": {}, "definitions": {"valence_offset_eV": "The film's valence edge less the substrate's.", "conduction_offset_eV": "The film's conduction edge less the substrate's.", "work_of_separation_J_per_m2": "The energy to part the interface into two relaxed slabs, with the film still strained.", "shortest_distance_across_A": "The shortest distance between an atom of the substrate and one of the film.", "interface_dipole_eV": "How far joining raises the film's levels against the substrate's, from where a common vacuum level puts them."}, "search": ["the learned potential PET-MAD, with D3's dispersion, relaxed 32 placings of 2 pairs of endings, and has a work of separation of 1.08 J/m² for this one", "MgWO₄ ends, before relaxing and in one cell of its face, in MgWO₂, O₂ at 0.8 Å, O₂ at 2.0 Å, MgWO₂ at 2.7 Å", "NbFeSb ends, before relaxing and in one cell of its face, in NbFeSb, NbFeSb at 2.1 Å"], "other_endings": ["in the same DFT with MgWO₄ ending in O, O at 1.1 Å, MgWO₂ at 1.8 Å, MgWO₂ at 2.8 Å (the cut goes through a plane of O₂, and leaves it partly filled, with O), which ranks 0.25 J/m² behind: valence offset +3.97 eV, conduction offset +0.42 eV, dipole −0.86 eV and work of separation 1.00 J/m², with a bare ionisation energy of 9.53 eV for MgWO₄ and Fe–O nearest across (its joined cell's furthest atom, of O, moved 0.71 Å; less sure, for states deep in a bare slab's gap)"], "bonding": "shortest distance across 2.04 Å (Nb–O, the film's atom first); contacts within 1.17 times their covalent radii and 0.7 Å of both atoms' shortest: Nb–O 4.2 per nm² at 2.04–2.12 Å, Fe–O 2.8 per nm² at 2.04–2.11 Å, Fe–W 1.4 per nm² at 2.44 Å, Fe–Mg 1.4 per nm² at 2.77 Å, Sb–W 1.4 per nm² at 2.93 Å, Sb–Mg 1.4 per nm² at 2.95 Å", "structure": {"cell_A": [[-0.036, 7.323, 0.0], [-9.815, 0.0, 0.0], [0.0, 0.0, 60.48]], "symbols": "O O Mg W O O O O W Mg O O O O Mg W O O O O W Mg O O O O Mg W O O O O W Mg O O O O Mg W O O O O W Mg O O O O Mg W O O O O W Mg O O O O Mg W O O O O W Mg O O O O Mg W O O O O W Mg O O O O Mg W O O O O W Mg O O O O Mg W O O O O W Mg O O O O Mg W O O O O W Mg O O O O Mg W O O O O W Mg O O O O Mg W O O O O W Mg O O Nb Fe Sb Nb Fe Sb Nb Fe Sb Nb Fe Sb Nb Fe Sb Nb Fe Sb Nb Fe Sb Nb Fe Sb Nb Fe Sb Nb Fe Sb Nb Fe Sb Nb Fe Sb Nb Fe Sb Nb Fe Sb Nb Fe Sb Nb Fe Sb Nb Fe Sb Nb Fe Sb Nb Fe Sb Nb Fe Sb Nb Fe Sb Nb Fe Sb Nb Fe Sb Nb Fe Sb Nb Fe Sb Nb Fe Sb Nb Fe Sb Nb Fe Sb Nb Fe Sb Nb Fe Sb Nb Fe Sb Nb Fe Sb Nb Fe Sb", "substrate_atoms": 144, "positions_from_the_learned_potential_A": [[-0.77, 1.62, 7.83], [-1.29, 5.77, 7.74], [-1.01, 3.64, 8.4], [-1.29, 0.05, 8.55], [-2.96, 0.4, 8.94], [-4.21, 4.31, 9.04], [-0.49, 7.08, 10.11], [-1.99, 3.34, 10.14], [-3.57, 4.27, 10.68], [-3.63, 0.54, 10.8], [-2.86, 5.9, 10.94], [-4.48, 2.38, 10.97], [-0.23, 4.61, 11.72], [-1.9, 1.11, 11.81], [-1.17, 6.41, 11.97], [-1.12, 2.71, 12.03], [-2.67, 3.67, 12.52], [-4.34, 0.01, 12.69], [-0.4, 2.61, 13.66], [-2.08, 6.28, 13.8], [-3.63, 7.26, 14.31], [-3.61, 3.54, 14.36], [-2.86, 1.55, 14.53], [-4.53, 5.35, 14.57], [-0.24, 0.25, 15.37], [-1.91, 4.04, 15.4], [-1.16, 2.05, 15.58], [-1.17, 5.66, 15.63], [-2.73, 6.64, 16.14], [-4.36, 2.99, 16.27], [-0.44, 5.57, 17.26], [-2.08, 1.92, 17.4], [-3.63, 2.89, 17.91], [-3.65, 6.5, 17.95], [-2.89, 4.51, 18.13], [-4.53, 0.99, 18.17], [-0.27, 3.21, 18.96], [-1.95, 7.0, 19.0], [-1.19, 5.02, 19.17], [-1.17, 1.3, 19.22], [-2.73, 2.28, 19.73], [-4.4, 5.95, 19.87], [-0.44, 1.21, 20.85], [-2.11, 4.88, 20.99], [-3.66, 5.86, 21.5], [-3.65, 2.14, 21.55], [-2.89, 0.15, 21.72], [-4.56, 3.95, 21.76], [-0.31, 6.17, 22.56], [-1.95, 2.64, 22.59], [-1.19, 0.66, 22.77], [-1.21, 4.26, 22.81], [-2.76, 5.24, 23.33], [-4.4, 1.59, 23.46], [-0.46, 4.19, 24.45], [-2.17, 0.54, 24.58], [-3.73, 1.51, 25.12], [-3.71, 5.13, 25.03], [-3.0, 3.14, 25.37], [-4.65, 6.88, 25.36], [-0.38, 1.8, 26.08], [-2.13, 5.6, 26.18], [-1.21, 3.67, 26.25], [-1.34, 7.2, 26.33], [-2.86, 0.88, 26.9], [-4.63, 4.23, 27.55], [-0.8, 7.2, 28.02], [-1.76, 3.72, 28.2], [-3.38, 4.06, 28.82], [-3.6, 0.37, 28.65], [-3.29, 5.83, 29.4], [-3.89, 2.29, 29.38], [-5.67, 1.62, 7.83], [-6.2, 5.77, 7.74], [-5.92, 3.64, 8.4], [-6.19, 0.05, 8.55], [-7.87, 0.4, 8.94], [-9.11, 4.31, 9.04], [-5.39, 7.08, 10.11], [-6.9, 3.34, 10.14], [-8.48, 4.27, 10.68], [-8.53, 0.54, 10.8], [-7.77, 5.9, 10.94], [-9.39, 2.38, 10.97], [-5.14, 4.61, 11.72], [-6.81, 1.11, 11.81], [-6.08, 6.41, 11.97], [-6.03, 2.71, 12.03], [-7.58, 3.67, 12.52], [-9.25, 0.01, 12.69], [-5.31, 2.61, 13.66], [-6.98, 6.28, 13.8], [-8.54, 7.26, 14.31], [-8.52, 3.54, 14.36], [-7.76, 1.55, 14.53], [-9.44, 5.35, 14.57], [-5.14, 0.25, 15.37], [-6.82, 4.04, 15.4], [-6.06, 2.05, 15.58], [-6.08, 5.66, 15.63], [-7.63, 6.64, 16.14], [-9.27, 2.99, 16.27], [-5.35, 5.57, 17.26], [-6.98, 1.92, 17.4], [-8.54, 2.89, 17.91], [-8.55, 6.5, 17.95], [-7.8, 4.51, 18.13], [-9.44, 0.99, 18.17], [-5.18, 3.21, 18.96], [-6.85, 7.0, 19.0], [-6.1, 5.02, 19.17], [-6.08, 1.3, 19.22], [-7.63, 2.28, 19.73], [-9.31, 5.95, 19.87], [-5.35, 1.21, 20.85], [-7.02, 4.88, 20.99], [-8.57, 5.86, 21.5], [-8.55, 2.14, 21.55], [-7.8, 0.15, 21.72], [-9.47, 3.95, 21.76], [-5.22, 6.17, 22.56], [-6.85, 2.64, 22.59], [-6.1, 0.66, 22.77], [-6.12, 4.26, 22.81], [-7.67, 5.24, 23.33], [-9.31, 1.59, 23.46], [-5.39, 4.17, 24.47], [-7.06, 0.49, 24.62], [-8.61, 1.47, 25.1], [-8.58, 5.09, 25.17], [-7.85, 3.06, 25.44], [-9.56, 6.89, 25.36], [-5.29, 1.79, 26.15], [-6.88, 5.51, 26.27], [-6.09, 3.62, 26.3], [-6.19, 7.16, 26.44], [-7.74, 0.72, 26.98], [-9.39, 4.74, 27.14], [-5.43, 7.14, 28.03], [-7.33, 4.28, 29.22], [-9.09, 4.08, 28.81], [-8.85, 0.47, 28.62], [-9.68, 5.66, 29.89], [-9.19, 2.36, 28.51], [-7.34, 4.15, 52.46], [-6.45, 1.75, 52.39], [-9.02, 1.7, 52.74], [-7.29, 0.52, 50.51], [-9.76, 0.5, 50.44], [-5.71, 2.98, 50.38], [-7.32, 4.2, 48.29], [-6.47, 1.75, 48.28], [-8.98, 1.75, 48.35], [-7.29, 0.54, 46.2], [-9.73, 0.54, 46.2], [-8.99, 5.43, 46.2], [-7.31, 4.2, 44.08], [-6.47, 1.76, 44.08], [-8.97, 1.76, 44.08], [-7.29, 0.54, 41.96], [-9.73, 0.54, 41.96], [-5.7, 2.98, 41.96], [-7.31, 4.2, 39.84], [-6.47, 1.76, 39.84], [-8.97, 1.76, 39.84], [-7.29, 0.54, 37.72], [-9.73, 0.54, 37.72], [-5.7, 2.98, 37.72], [-7.32, 4.21, 35.6], [-6.47, 1.76, 35.64], [-8.97, 1.75, 35.61], [-7.29, 0.53, 33.5], [-9.78, 0.52, 33.5], [-5.68, 3.01, 33.53], [-7.29, 4.06, 31.29], [-6.49, 1.73, 31.57], [-9.03, 1.71, 31.31], [-4.06, 1.71, 52.46], [-3.2, 6.63, 52.39], [-5.77, 6.58, 52.74], [-4.04, 5.4, 50.51], [-6.51, 5.38, 50.44], [-2.42, 0.54, 50.38], [-4.03, 1.75, 48.29], [-3.22, 6.63, 48.28], [-5.73, 6.64, 48.35], [-4.04, 5.43, 46.2], [-6.49, 5.42, 46.2], [-5.7, 2.98, 46.2], [-4.03, 1.76, 44.08], [-3.22, 6.65, 44.08], [-5.72, 6.65, 44.08], [-4.04, 5.43, 41.96], [-6.49, 5.42, 41.96], [-2.42, 0.54, 41.96], [-4.03, 1.76, 39.84], [-3.22, 6.65, 39.84], [-5.72, 6.65, 39.84], [-4.04, 5.43, 37.72], [-6.49, 5.42, 37.72], [-2.42, 0.54, 37.72], [-4.03, 1.76, 35.61], [-3.23, 6.64, 35.6], [-5.73, 6.64, 35.61], [-4.09, 5.46, 33.46], [-6.47, 5.42, 33.52], [-2.45, 0.55, 33.47], [-4.12, 1.69, 31.31], [-3.2, 6.67, 31.25], [-5.83, 6.59, 31.25], [-0.81, 6.6, 52.46], [-9.73, 4.19, 52.39], [-2.48, 4.14, 52.74], [-0.76, 2.96, 50.51], [-3.22, 2.94, 50.44], [-8.99, 5.42, 50.38], [-0.78, 6.64, 48.29], [-9.76, 4.19, 48.28], [-2.44, 4.19, 48.35], [-0.76, 2.98, 46.2], [-3.2, 2.98, 46.2], [-2.42, 0.54, 46.2], [-0.78, 6.65, 44.08], [-9.75, 4.2, 44.08], [-2.44, 4.2, 44.08], [-0.76, 2.98, 41.96], [-3.2, 2.98, 41.96], [-8.99, 5.43, 41.96], [-0.78, 6.65, 39.84], [-9.75, 4.2, 39.84], [-2.44, 4.2, 39.84], [-0.76, 2.98, 37.72], [-3.2, 2.98, 37.72], [-8.99, 5.43, 37.72], [-0.78, 6.63, 35.59], [-9.75, 4.19, 35.6], [-2.45, 4.2, 35.59], [-0.72, 2.94, 33.5], [-3.2, 2.95, 33.54], [-8.97, 5.42, 33.44], [-0.84, 6.68, 31.37], [-9.65, 4.23, 31.29], [-2.42, 4.16, 31.51]], "relaxed_positions_A": [[-0.77, 1.62, 7.83], [-1.29, 5.77, 7.74], [-1.01, 3.64, 8.4], [-1.29, 0.05, 8.55], [-2.96, 0.4, 8.94], [-4.21, 4.31, 9.04], [-0.49, 7.08, 10.11], [-1.99, 3.34, 10.14], [-3.57, 4.27, 10.68], [-3.63, 0.54, 10.8], [-2.86, 5.9, 10.94], [-4.48, 2.38, 10.97], [-0.23, 4.61, 11.72], [-1.9, 1.11, 11.81], [-1.17, 6.41, 11.97], [-1.12, 2.71, 12.03], [-2.67, 3.67, 12.52], [-4.34, 0.01, 12.69], [-0.4, 2.61, 13.66], [-2.08, 6.28, 13.8], [-3.63, 7.26, 14.31], [-3.61, 3.54, 14.36], [-2.86, 1.55, 14.53], [-4.53, 5.35, 14.57], [-0.24, 0.25, 15.37], [-1.91, 4.04, 15.4], [-1.16, 2.05, 15.58], [-1.17, 5.66, 15.63], [-2.73, 6.64, 16.14], [-4.36, 2.99, 16.27], [-0.44, 5.57, 17.26], [-2.08, 1.92, 17.4], [-3.63, 2.89, 17.91], [-3.65, 6.5, 17.95], [-2.89, 4.51, 18.13], [-4.53, 0.99, 18.17], [-0.27, 3.21, 18.96], [-1.95, 7.0, 19.0], [-1.19, 5.02, 19.17], [-1.17, 1.3, 19.22], [-2.73, 2.28, 19.73], [-4.4, 5.95, 19.87], [-0.44, 1.21, 20.85], [-2.11, 4.88, 20.99], [-3.66, 5.86, 21.5], [-3.65, 2.14, 21.55], [-2.89, 0.15, 21.72], [-4.56, 3.95, 21.76], [-0.31, 6.17, 22.56], [-1.95, 2.64, 22.59], [-1.19, 0.66, 22.77], [-1.21, 4.26, 22.81], [-2.76, 5.24, 23.33], [-4.4, 1.59, 23.46], [-0.45, 4.18, 24.44], [-2.16, 0.52, 24.56], [-3.71, 1.5, 25.11], [-3.71, 5.1, 25.11], [-2.97, 3.11, 25.34], [-4.64, 6.88, 25.34], [-0.36, 1.79, 26.09], [-2.09, 5.59, 26.17], [-1.17, 3.66, 26.29], [-1.31, 7.19, 26.36], [-2.84, 0.86, 26.89], [-4.54, 4.32, 27.34], [-0.77, 7.21, 28.03], [-1.9, 3.55, 28.12], [-3.44, 4.06, 28.74], [-3.59, 0.39, 28.66], [-3.22, 5.83, 29.29], [-4.08, 2.33, 29.28], [-5.67, 1.62, 7.83], [-6.2, 5.77, 7.74], [-5.92, 3.64, 8.4], [-6.19, 0.05, 8.55], [-7.87, 0.4, 8.94], [-9.11, 4.31, 9.04], [-5.39, 7.08, 10.11], [-6.9, 3.34, 10.14], [-8.48, 4.27, 10.68], [-8.53, 0.54, 10.8], [-7.77, 5.9, 10.94], [-9.39, 2.38, 10.97], [-5.14, 4.61, 11.72], [-6.81, 1.11, 11.81], [-6.08, 6.41, 11.97], [-6.03, 2.71, 12.03], [-7.58, 3.67, 12.52], [-9.25, 0.01, 12.69], [-5.31, 2.61, 13.66], [-6.98, 6.28, 13.8], [-8.54, 7.26, 14.31], [-8.52, 3.54, 14.36], [-7.76, 1.55, 14.53], [-9.44, 5.35, 14.57], [-5.14, 0.25, 15.37], [-6.82, 4.04, 15.4], [-6.06, 2.05, 15.58], [-6.08, 5.66, 15.63], [-7.63, 6.64, 16.14], [-9.27, 2.99, 16.27], [-5.35, 5.57, 17.26], [-6.98, 1.92, 17.4], [-8.54, 2.89, 17.91], [-8.55, 6.5, 17.95], [-7.8, 4.51, 18.13], [-9.44, 0.99, 18.17], [-5.18, 3.21, 18.96], [-6.85, 7.0, 19.0], [-6.1, 5.02, 19.17], [-6.08, 1.3, 19.22], [-7.63, 2.28, 19.73], [-9.31, 5.95, 19.87], [-5.35, 1.21, 20.85], [-7.02, 4.88, 20.99], [-8.57, 5.86, 21.5], [-8.55, 2.14, 21.55], [-7.8, 0.15, 21.72], [-9.47, 3.95, 21.76], [-5.22, 6.17, 22.56], [-6.85, 2.64, 22.59], [-6.1, 0.66, 22.77], [-6.12, 4.26, 22.81], [-7.67, 5.24, 23.33], [-9.31, 1.59, 23.46], [-5.39, 4.16, 24.46], [-7.06, 0.49, 24.6], [-8.6, 1.45, 25.1], [-8.58, 5.09, 25.23], [-7.85, 3.06, 25.43], [-9.55, 6.89, 25.34], [-5.27, 1.79, 26.15], [-6.87, 5.51, 26.26], [-6.12, 3.61, 26.34], [-6.17, 7.16, 26.44], [-7.73, 0.71, 26.97], [-9.43, 4.72, 27.14], [-5.41, 7.12, 28.02], [-7.09, 4.19, 29.11], [-8.88, 4.08, 28.8], [-8.79, 0.4, 28.7], [-9.24, 5.86, 29.83], [-9.07, 2.36, 28.53], [-7.22, 4.19, 52.4], [-6.33, 1.79, 52.33], [-8.9, 1.74, 52.68], [-7.17, 0.56, 50.45], [-9.64, 0.54, 50.38], [-5.59, 3.02, 50.32], [-7.2, 4.23, 48.23], [-6.35, 1.79, 48.22], [-8.86, 1.79, 48.29], [-7.17, 0.58, 46.14], [-9.62, 0.58, 46.14], [-8.87, 5.46, 46.14], [-7.19, 4.24, 44.02], [-6.35, 1.8, 44.02], [-8.85, 1.8, 44.02], [-7.17, 0.58, 41.9], [-9.62, 0.58, 41.9], [-5.59, 3.02, 41.9], [-7.19, 4.24, 39.78], [-6.35, 1.8, 39.78], [-8.85, 1.8, 39.78], [-7.17, 0.58, 37.66], [-9.62, 0.58, 37.66], [-5.59, 3.02, 37.66], [-7.2, 4.25, 35.54], [-6.34, 1.81, 35.55], [-8.84, 1.79, 35.55], [-7.15, 0.61, 33.41], [-9.64, 0.57, 33.41], [-5.55, 3.05, 33.47], [-7.08, 4.16, 31.23], [-6.35, 1.83, 31.45], [-8.92, 1.81, 31.29], [-3.94, 1.75, 52.4], [-3.08, 6.67, 52.33], [-5.65, 6.62, 52.68], [-3.93, 5.44, 50.45], [-6.39, 5.42, 50.38], [-2.3, 0.58, 50.32], [-3.91, 1.79, 48.23], [-3.11, 6.67, 48.22], [-5.61, 6.67, 48.29], [-3.93, 5.46, 46.14], [-6.37, 5.46, 46.14], [-5.59, 3.02, 46.14], [-3.91, 1.8, 44.02], [-3.1, 6.68, 44.02], [-5.6, 6.68, 44.02], [-3.93, 5.46, 41.9], [-6.37, 5.46, 41.9], [-2.3, 0.58, 41.9], [-3.91, 1.8, 39.78], [-3.1, 6.68, 39.78], [-5.6, 6.68, 39.78], [-3.93, 5.46, 37.66], [-6.37, 5.46, 37.66], [-2.3, 0.58, 37.66], [-3.9, 1.79, 35.54], [-3.1, 6.7, 35.52], [-5.61, 6.69, 35.54], [-3.94, 5.5, 33.38], [-6.34, 5.47, 33.44], [-2.32, 0.6, 33.39], [-3.97, 1.82, 31.26], [-3.04, 6.72, 31.19], [-5.66, 6.66, 31.23], [-0.69, 6.63, 52.4], [-9.61, 4.23, 52.33], [-2.37, 4.18, 52.68], [-0.64, 3.0, 50.45], [-3.11, 2.98, 50.38], [-8.87, 5.46, 50.32], [-0.67, 6.68, 48.23], [-9.64, 4.23, 48.22], [-2.33, 4.23, 48.29], [-0.64, 3.02, 46.14], [-3.08, 3.02, 46.14], [-2.3, 0.58, 46.14], [-0.66, 6.68, 44.02], [-9.63, 4.24, 44.02], [-2.32, 4.24, 44.02], [-0.64, 3.02, 41.9], [-3.08, 3.02, 41.9], [-8.87, 5.46, 41.9], [-0.66, 6.68, 39.78], [-9.63, 4.24, 39.78], [-2.32, 4.24, 39.78], [-0.64, 3.02, 37.66], [-3.08, 3.02, 37.66], [-8.87, 5.46, 37.66], [-0.67, 6.68, 35.53], [-9.63, 4.24, 35.52], [-2.33, 4.26, 35.54], [-0.61, 3.01, 33.45], [-3.06, 3.02, 33.45], [-8.84, 5.47, 33.39], [-0.66, 6.74, 31.28], [-9.48, 4.33, 31.15], [-2.24, 4.23, 31.41]], "largest_force_eV_per_A": 0.077}, "notes_on_the_results": {"warnings": ["Alone, the slab of NbFeSb has states deep in its gap, as a face that isn't fully reconstructed does. Its bare levels, the dipole and the work may therefore be far from a real surface's, and so may the line-up where the crystals hardly bond.", "The joined cell has next to no gap in r²SCAN, so the offsets depend on how the states there are filled.", "The joined cell has rearranged, moving an atom of O in MgWO₄ by 1.7 Å, and another search could end elsewhere.", "The crystals have begun to react or mix, and the values include that. These atoms have lost at least half of their shortest bonds to their own crystal, and are bonded to the other: 1 O of MgWO₄ (from Mg to Nb)."]}, "run_times": ["structure search with the learned potential PET-MAD and D3 (243 atoms): 605 s on 16 vCPUs (AMD EPYC).", "r²SCAN+rVV10 potentials and edges of a bulk crystal in our DFT code, 2 runs (3 to 12 atoms): 3 to 5 s each on 16 vCPUs (AMD EPYC).", "HSE06 band edges of a bulk crystal in our DFT code, 2 runs (3 to 12 atoms): 11 to 13 s each on 16 vCPUs (AMD EPYC).", "r²SCAN+rVV10 relaxation of a slab in our DFT code, 5 runs (99 to 243 atoms): 82 to 1,502 s each on 16 vCPUs (AMD EPYC, Intel Xeon).", "r²SCAN+rVV10 single point of a slab in our DFT code, 5 runs (99 to 243 atoms): 73 to 637 s each on 16 vCPUs (AMD EPYC, Intel Xeon)."]}